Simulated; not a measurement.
{"formula": "Ba4Bi2O9", "space_group": "P-1", "property": "surface energy and band edges", "of": {"face": "(0 1 0)", "terminations": ["Bi, with 2 O at 0.59 Å beneath it as cut", "2 O, with Ba at 0.30 Å beneath it as cut"]}, "method": {"name": "r²SCAN on a slab", "program": "dft"}, "notes": ["The slab's two sides differ, so its energy and stress are their means, and any pair of numbers is in the order of the terminations.", "The slab is bare and stoichiometric. A learned potential (PET-OMat) chose its cut.", "The values leave out spin–orbit coupling.", "The remaining notes are on the crystal's structure and ground state.", "The gap in r²SCAN is typically 20 to 30% too narrow, by our tests."], "caution": "Some of these results are doubtful; see the notes after them.", "structure": {"cell": {"a": 6.242, "b": 8.797, "c": 11.012, "alpha": 113.94, "beta": 105.86, "gamma": 90.93}, "sites": [["Ba", "2i", 0.151, 0.3879, 0.3097], ["Ba", "2i", 0.1507, 0.9104, 0.3111], ["Ba", "2i", 0.3263, 0.3265, 0.6594], ["Ba", "2i", 0.4948, 0.7435, 0.9952], ["Bi", "1a", 0, 0, 0], ["Bi", "1c", 0, 0.5, 0], ["Bi", "2i", 0.3484, 0.8445, 0.6771], ["O", "2i", 0.0547, 0.7604, 1.0048], ["O", "2i", 0.0675, 0.8115, 0.5141], ["O", "2i", 0.1261, 0.9347, 0.8263], ["O", "2i", 0.2238, 0.425, 0.8883], ["O", "2i", 0.2553, 0.5732, 0.1871], ["O", "2i", 0.2858, 0.6229, 0.687], ["O", "2i", 0.3267, 0.112, 0.1364], ["O", "2i", 0.4318, 0.2324, 0.4375], ["O", "2i", 0.4349, 0.0906, 0.7291]], "relaxed_in": "r²SCAN", "starting_structure": "a guess, made by putting other elements into another crystal's structure, and relaxing or resizing it with learned potentials", "slab": {"atoms": 90, "thickness_A": 23.9, "surface_cell": {"a": 6.24, "b": 11.01, "gamma": 74.1}}}, "values": {"mean_surface_energy_J_per_m2": null, "ionisation_energy_eV": null, "electron_affinity_eV": null}, "ground_state": {"method": "r²SCAN", "program": "dft", "energy_above_hull_meV_per_atom": 0, "magnetic_order": "none"}, "notes_on_the_results": {"notes": ["As cut, the slab has an electric field inside, from a polar cut or from charge that passes between its sides, and it wasn't relaxed. Another termination of this face needn't have one. Such a field tilts a slab's levels, and makes its energy depend on its thickness. So its figures are unreliable, and none is given as a value.", "The cut breaks 9.1 Ba–O (2.52 to 2.86 Å) and 4.5 Bi–O (2.05 to 2.29 Å) bonds per nm², besides 15.1 Ba–O (3.40 to 3.73 Å) contacts, for the two new faces together."], "on_the_method": {"known_error": "None applies, since it gives no value."}}, "run_times": {"this_property": ["The learned potential PET-OMat, first guess at the structure, which DFT may not use (30 atoms): 12 s on 4 vCPUs (AMD EPYC).", "The learned potential PET-OMat, screening and relaxations of candidate slabs, 3 runs (at most 128 atoms): from 2.1 min (1 face) to 19 min (19 faces) on 16 vCPUs, summing to 24 min.", "r²SCAN single point, 20 runs: from 12 s (30 atoms, 32 k-points) to 13 min (150 atoms, 28 k-points, cell with vacuum) on 16 vCPUs (AMD EPYC), summing to 54 min.", "r²SCAN relaxation in a fixed cell, 9 runs (cell with vacuum): from 43 s (90 atoms, 3 k-points, 6 steps) to 7.8 min (180 atoms, 12 k-points, 8 steps) on 16 vCPUs (AMD EPYC), summing to 27 min.", "r²SCAN single point with band energies, 5 runs: from 13 s (30 atoms, 45 k-points, bands at 1 k-point) to 13 min (180 atoms, 25 k-points, bands at 14 k-points, cell with vacuum) on 16 vCPUs (AMD EPYC), summing to 31 min.", "r²SCAN single point with band energies (30 atoms, 16 k-points, bands at 1 k-point): 24 s on 4 vCPUs (AMD EPYC).", "HSE06 single point with band energies (30 atoms, 20 k-points, bands at 1 k-point): 31 s on 32 vCPUs (AMD EPYC).", "HSE06 single point (90 atoms, 4 k-points, cell with vacuum): 3.8 min on 16 vCPUs (AMD EPYC).", "Together these used 37 vCPU-hours.", "These runs were for 5 cuts of its faces together."]}}